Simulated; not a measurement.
{"material": "P6₃mc CdSe(10-10) on C2/m ZnV₂O₆(10-1)", "family": "junctions of semiconductors and insulators", "design": {"substrate": "ZnV2O6", "film": "CdSe", "fit": 1}, "method": "One abrupt interface between two stoichiometric slabs in vacuum, at 0 K, with the film strained to the substrate. Indices are on the axes of each space group's standard setting. Each crystal was relaxed beforehand in r²SCAN+rVV10 in VASP. The learned potential PET-MAD ranked its faces and endings, and with D3 chose the arrangement, and but for magnetic metals and some other magnets set the film's thinning and inner displacements and each slab's far face, which DFT holds as they are. r²SCAN+rVV10 in our DFT code (PAW, 480 eV, dipole correction) relaxed up to 6 Å on each side of the interface, and the same atoms of each slab alone, for up to three pairs of endings. The values are those of the pair with the highest work of separation less the cost of its two cuts, which is the potential's less what the bare slabs gain in DFT. Band edges are those of the unstrained bulk crystals in HSE06, plus any spin–orbit shift from r²SCAN in VASP, lined up by the atoms' potentials in each slab's middle, and followed to the interface along any field there.", "check_against_measurements": {"summary": "The valence offsets were compared with published measurements on 103 pairs, whatever face was measured, and the conduction offsets on 40, many of them derived from measured gaps. They were 0.91 and 0.93 eV off (root mean square). Half of the valence offsets were within 0.38 eV, but 19 missed by over 1 eV, and the worst by 3.9 eV. Sorted afterwards, those with a face that is said to be made neutral by a partly filled plane, or with a warning of a field, did no better than predicting no change, and those with a gap of over 6 eV were about 1.2 eV off. The work and the dipole are unchecked. About a fifth of the library was added after this comparison: most of its magnets, ordered alloys and semimetals, every crystal of over 24 atoms, and those with Pr, Nd or a noble gas.", "properties": {"valence offset": {"bar": "missed, with a mean error in a change of 0.92 eV, against a bar of 0.35 and 1.76 for predicting no change", "least_change_taken_as_resolved": "0.95 eV"}, "conduction offset": {"bar": "missed, with a mean error in a change of 0.70 eV, against a bar of 0.35 and 1.42 for predicting no change", "least_change_taken_as_resolved": "0.95 eV"}}}, "known_limit": "Our DFT code often warns that a k-mesh, which is shifted off Γ, lacks the crystal's symmetry. For 107 bulk crystals with that warning, the HSE06 gaps were within 0.1 eV of VASP's. Its effect on the slabs is untested.", "warnings": ["Nothing tests how far the two crystals would react in time, or whether this interface could be grown. Other faces, endings or oxygen contents can give very different values."], "substrate": {"formula": "ZnV2O6", "space_group": "C2/m", "lattice_lengths_A": [9.21, 3.495, 6.505], "face": "(10-1)", "cells_in_the_ending": 1, "outer_planes_before_relaxing": "O, O at 0.4 Å, VO at 0.9 Å, ZnV at 1.3 Å", "on_the_relaxed_bare_face": "each element's outermost atom lies at a depth of 0.0 Å for O, 0.7 Å for V and 1.1 Å for Zn", "hse06_gap_eV": 3.58, "r2scan_rvv10_gap_without_spin_orbit_coupling_eV": 2.41, "spin_orbit_coupling_included": true, "bare_ionisation_energy_eV": 8.52, "bare_electron_affinity_eV": 4.94}, "film": {"formula": "CdSe", "space_group": "P6_3mc", "lattice_lengths_A": [4.328, 4.328, 7.049], "face": "(10-10)", "cells_in_the_ending": 1, "outer_planes_before_relaxing": "CdSe, CdSe at 1.2 Å", "on_the_relaxed_bare_face": "each element's outermost atom lies at a depth of 0.0 Å for Se and 0.8 Å for Cd", "note": "The lattice lengths are the unstrained crystal's, and the bare levels the strained film's.", "hse06_gap_eV": 1.46, "r2scan_rvv10_gap_without_spin_orbit_coupling_eV": 1.08, "spin_orbit_coupling_included": true, "bare_ionisation_energy_eV": 6.21, "bare_electron_affinity_eV": 4.75}, "fit": "2 cells of CdSe(10-10) on 2 of ZnV₂O₆(10-1), with [0001] along [010], in 62.8 Å² and 156 atoms; the film is strained by +3.7% and −0.8% in the plane and −1.7% along its normal", "values": {"valence_offset_eV": 2.53, "conduction_offset_eV": 0.41, "work_of_separation_J_per_m2": 0.39, "shortest_distance_across_A": 2.4, "interface_dipole_eV": 0.21, "alignment": "staggered (type II), with the lower conduction edge in ZnV₂O₆ and the higher valence edge in CdSe"}, "standard_errors": {}, "definitions": {"valence_offset_eV": "The film's valence edge less the substrate's.", "conduction_offset_eV": "The film's conduction edge less the substrate's.", "work_of_separation_J_per_m2": "The energy to part the interface into two relaxed slabs, with the film still strained.", "shortest_distance_across_A": "The shortest distance between an atom of the substrate and one of the film.", "interface_dipole_eV": "How far joining raises the film's levels against the substrate's, from where a common vacuum level puts them."}, "search": ["the learned potential PET-MAD, with D3's dispersion, relaxed 32 placings, and has a work of separation of 0.40 J/m² for this one", "ZnV₂O₆ ends, before relaxing and in one cell of its face, in O, O at 0.4 Å, VO at 0.9 Å, ZnV at 1.3 Å", "CdSe ends, before relaxing and in one cell of its face, in CdSe, CdSe at 1.2 Å"], "other_endings": [], "bonding": "shortest distance across 2.40 Å (Cd–O, the film's atom first); contacts within 1.17 times their covalent radii and 0.7 Å of both atoms' shortest: Cd–O 1.6 per nm² at 2.40 Å, Se–Zn 1.6 per nm² at 2.50 Å", "structure": {"cell_A": [[6.991, 0.0, 0.0], [0.0, 8.976, 0.0], [0.0, 0.0, 53.76]], "symbols": "O O O V Zn V O O O O O O V Zn V O O O O O O V Zn V O O O O O O V Zn V O O O O O O V Zn V O O O O O O V Zn V O O O O O O V Zn V O O O O O O V Zn V O O O O O O V Zn V O O O O O O V Zn V O O O O O O V Zn V O O O O O O V Zn V O O O Cd Se Cd Se Cd Se Cd Se Cd Se Cd Se Cd Se Cd Se Cd Se Cd Se Cd Se Cd Se Cd Se Cd Se Cd Se Cd Se Cd Se Cd Se Cd Se Cd Se Cd Se Cd Se Cd Se Cd Se", "substrate_atoms": 108, "positions_from_the_learned_potential_A": [[1.78, 5.87, 7.45], [3.49, 3.95, 7.59], [1.8, 8.54, 7.97], [1.63, 3.99, 8.12], [3.49, 1.22, 8.49], [1.78, 7.05, 8.65], [1.76, 2.17, 8.23], [3.52, 6.85, 9.25], [1.65, 4.51, 9.68], [0.01, 0.5, 10.32], [1.76, 7.35, 10.73], [6.97, 2.96, 11.26], [0.0, 7.14, 11.28], [1.75, 4.26, 11.57], [3.49, 1.38, 11.75], [3.49, 5.58, 11.83], [1.75, 1.2, 12.3], [3.5, 8.1, 12.69], [1.75, 3.81, 13.44], [3.5, 1.74, 13.82], [1.75, 6.36, 14.3], [1.75, 1.59, 14.37], [3.5, 7.67, 14.6], [1.75, 4.78, 14.83], [1.75, 0.0, 14.9], [3.5, 4.62, 15.38], [1.75, 2.55, 15.76], [0.0, 7.24, 16.51], [1.75, 5.17, 16.89], [0.0, 0.81, 17.37], [0.0, 5.01, 17.45], [1.75, 2.12, 17.68], [3.5, 8.2, 17.9], [3.5, 3.43, 17.98], [1.75, 8.05, 18.46], [3.5, 5.98, 18.84], [1.75, 1.69, 19.59], [3.51, 8.59, 19.98], [1.74, 4.21, 20.45], [1.75, 8.4, 20.5], [3.48, 5.53, 20.7], [1.75, 2.63, 20.98], [1.77, 6.83, 21.05], [3.5, 2.45, 21.57], [1.75, 0.39, 21.88], [6.98, 5.25, 22.57], [1.75, 3.09, 23.0], [0.0, 7.63, 23.88], [0.06, 2.71, 23.61], [1.73, 8.75, 23.71], [3.51, 5.81, 24.13], [3.25, 1.28, 24.26], [1.66, 5.76, 24.72], [3.45, 3.9, 24.89], [5.28, 5.87, 7.45], [6.99, 3.95, 7.59], [5.3, 8.54, 7.97], [5.12, 3.99, 8.12], [6.99, 1.22, 8.49], [5.27, 7.05, 8.65], [5.26, 2.17, 8.23], [0.02, 6.85, 9.25], [5.14, 4.51, 9.68], [3.51, 0.5, 10.32], [5.25, 7.35, 10.73], [3.48, 2.96, 11.26], [3.5, 7.14, 11.28], [5.25, 4.26, 11.57], [6.99, 1.38, 11.75], [6.99, 5.58, 11.83], [5.24, 1.2, 12.3], [6.99, 8.1, 12.69], [5.24, 3.81, 13.44], [6.99, 1.74, 13.82], [5.24, 6.36, 14.3], [5.24, 1.59, 14.37], [6.99, 7.67, 14.6], [5.24, 4.78, 14.83], [5.24, 0.0, 14.9], [6.99, 4.62, 15.38], [5.24, 2.55, 15.76], [3.5, 7.24, 16.51], [5.24, 5.17, 16.89], [3.5, 0.81, 17.37], [3.5, 5.01, 17.45], [5.24, 2.12, 17.68], [6.99, 8.2, 17.9], [6.99, 3.43, 17.98], [5.24, 8.05, 18.46], [6.99, 5.98, 18.84], [5.24, 1.69, 19.59], [6.98, 8.57, 20.0], [5.25, 4.18, 20.5], [5.24, 8.38, 20.55], [6.98, 5.52, 20.68], [5.25, 2.6, 21.01], [5.22, 6.79, 21.01], [0.0, 2.42, 21.57], [5.22, 0.24, 22.03], [3.53, 5.19, 22.61], [5.25, 2.78, 23.13], [3.34, 7.57, 23.95], [3.47, 2.78, 23.62], [5.11, 8.62, 23.92], [6.98, 5.9, 24.07], [0.39, 1.25, 24.35], [5.2, 5.89, 24.63], [6.96, 3.86, 24.83], [4.01, 4.74, 45.55], [1.6, 4.74, 46.31], [1.0, 2.49, 45.05], [5.26, 2.49, 45.0], [4.45, 6.98, 42.46], [1.8, 6.98, 42.48], [0.99, 4.74, 41.31], [5.32, 4.74, 41.34], [4.48, 4.74, 38.83], [1.83, 4.74, 38.79], [0.99, 2.5, 37.62], [5.32, 2.49, 37.66], [4.48, 6.98, 35.15], [1.83, 6.98, 35.11], [0.99, 4.74, 33.94], [5.32, 4.74, 33.97], [4.48, 4.74, 31.46], [1.83, 4.74, 31.43], [0.91, 2.5, 30.3], [5.28, 2.43, 30.3], [4.53, 7.04, 27.86], [1.9, 7.04, 27.73], [1.16, 4.61, 26.75], [5.72, 4.75, 27.71], [4.01, 0.25, 45.55], [1.6, 0.25, 46.31], [1.0, 6.98, 45.05], [5.26, 6.98, 45.0], [4.45, 2.49, 42.46], [1.8, 2.5, 42.48], [0.99, 0.25, 41.31], [5.32, 0.25, 41.34], [4.48, 0.25, 38.83], [1.83, 0.25, 38.79], [0.99, 6.98, 37.62], [5.32, 6.98, 37.66], [4.48, 2.49, 35.15], [1.83, 2.5, 35.11], [0.99, 0.25, 33.94], [5.32, 0.25, 33.97], [4.48, 0.25, 31.46], [1.83, 0.25, 31.43], [1.0, 6.98, 30.23], [5.35, 7.03, 30.41], [4.61, 2.45, 27.57], [1.98, 2.39, 27.83], [0.78, 0.31, 26.87], [5.25, 0.14, 26.39]], "relaxed_positions_A": [[1.78, 5.87, 7.45], [3.49, 3.95, 7.59], [1.8, 8.54, 7.97], [1.63, 3.99, 8.12], [3.49, 1.22, 8.49], [1.78, 7.05, 8.65], [1.76, 2.17, 8.23], [3.52, 6.85, 9.25], [1.65, 4.51, 9.68], [0.01, 0.5, 10.32], [1.76, 7.35, 10.73], [6.97, 2.96, 11.26], [0.0, 7.14, 11.28], [1.75, 4.26, 11.57], [3.49, 1.38, 11.75], [3.49, 5.58, 11.83], [1.75, 1.2, 12.3], [3.5, 8.1, 12.69], [1.75, 3.81, 13.44], [3.5, 1.74, 13.82], [1.75, 6.36, 14.3], [1.75, 1.59, 14.37], [3.5, 7.67, 14.6], [1.75, 4.78, 14.83], [1.75, 0.0, 14.9], [3.5, 4.62, 15.38], [1.75, 2.55, 15.76], [0.0, 7.24, 16.51], [1.75, 5.17, 16.89], [0.0, 0.81, 17.37], [0.0, 5.01, 17.45], [1.75, 2.12, 17.68], [3.5, 8.2, 17.9], [3.5, 3.43, 17.98], [1.75, 8.05, 18.46], [3.5, 5.98, 18.84], [1.75, 1.69, 19.59], [3.51, 8.59, 19.98], [1.75, 4.22, 20.42], [1.75, 8.42, 20.51], [3.48, 5.55, 20.71], [1.75, 2.66, 20.97], [1.76, 6.85, 21.05], [3.51, 2.47, 21.54], [1.76, 0.4, 21.88], [7.0, 5.23, 22.58], [1.76, 3.06, 22.98], [0.01, 7.62, 23.85], [0.06, 2.71, 23.61], [1.71, 8.77, 23.74], [3.49, 5.81, 24.11], [3.29, 1.26, 24.23], [1.64, 5.75, 24.75], [3.45, 3.9, 24.87], [5.28, 5.87, 7.45], [6.99, 3.95, 7.59], [5.3, 8.54, 7.97], [5.12, 3.99, 8.12], [6.99, 1.22, 8.49], [5.27, 7.05, 8.65], [5.26, 2.17, 8.23], [0.02, 6.85, 9.25], [5.14, 4.51, 9.68], [3.51, 0.5, 10.32], [5.25, 7.35, 10.73], [3.48, 2.96, 11.26], [3.5, 7.14, 11.28], [5.25, 4.26, 11.57], [6.99, 1.38, 11.75], [6.99, 5.58, 11.83], [5.24, 1.2, 12.3], [6.99, 8.1, 12.69], [5.24, 3.81, 13.44], [6.99, 1.74, 13.82], [5.24, 6.36, 14.3], [5.24, 1.59, 14.37], [6.99, 7.67, 14.6], [5.24, 4.78, 14.83], [5.24, 0.0, 14.9], [6.99, 4.62, 15.38], [5.24, 2.55, 15.76], [3.5, 7.24, 16.51], [5.24, 5.17, 16.89], [3.5, 0.81, 17.37], [3.5, 5.01, 17.45], [5.24, 2.12, 17.68], [6.99, 8.2, 17.9], [6.99, 3.43, 17.98], [5.24, 8.05, 18.46], [6.99, 5.98, 18.84], [5.24, 1.69, 19.59], [6.98, 8.58, 20.0], [5.26, 4.21, 20.46], [5.24, 8.4, 20.58], [7.0, 5.55, 20.7], [5.25, 2.64, 20.99], [5.22, 6.8, 21.0], [0.01, 2.44, 21.55], [5.21, 0.22, 22.05], [3.49, 5.18, 22.6], [5.26, 2.79, 23.09], [3.28, 7.57, 23.94], [3.48, 2.79, 23.6], [5.0, 8.71, 24.0], [6.98, 5.92, 24.07], [0.39, 1.24, 24.35], [5.17, 5.91, 24.57], [6.99, 3.83, 24.83], [4.03, 4.75, 45.6], [1.62, 4.75, 46.37], [1.02, 2.5, 45.1], [5.29, 2.5, 45.05], [4.48, 6.99, 42.52], [1.82, 7.0, 42.54], [1.01, 4.75, 41.36], [5.35, 4.75, 41.4], [4.51, 4.75, 38.89], [1.85, 4.75, 38.85], [1.01, 2.51, 37.68], [5.35, 2.5, 37.71], [4.51, 6.99, 35.2], [1.85, 7.0, 35.16], [1.01, 4.75, 33.99], [5.35, 4.75, 34.03], [4.51, 4.75, 31.52], [1.85, 4.75, 31.48], [0.96, 2.51, 30.36], [5.32, 2.45, 30.34], [4.53, 7.05, 27.97], [1.89, 7.1, 27.78], [1.16, 4.68, 26.84], [5.61, 4.78, 27.41], [4.03, 0.26, 45.6], [1.62, 0.26, 46.37], [1.02, 6.99, 45.1], [5.29, 6.99, 45.05], [4.48, 2.5, 42.52], [1.82, 2.51, 42.54], [1.01, 0.26, 41.36], [5.35, 0.26, 41.4], [4.51, 0.26, 38.89], [1.85, 0.26, 38.85], [1.01, 7.0, 37.68], [5.35, 6.99, 37.71], [4.51, 2.5, 35.2], [1.85, 2.51, 35.16], [1.01, 0.26, 33.99], [5.35, 0.26, 34.03], [4.51, 0.26, 31.52], [1.85, 0.26, 31.48], [1.03, 7.0, 30.31], [5.38, 7.03, 30.46], [4.61, 2.44, 27.72], [1.96, 2.42, 27.85], [0.79, 0.34, 26.88], [5.24, 0.15, 26.45]], "largest_force_eV_per_A": 0.027}, "run_times": ["structure search with the learned potential PET-MAD and D3 (156 atoms): 474 s on 16 vCPUs (AMD EPYC).", "r²SCAN+rVV10 potentials and edges of a bulk crystal in our DFT code, 2 runs (4 to 9 atoms): 6 to 8 s each on 16 vCPUs (AMD EPYC).", "HSE06 band edges of a bulk crystal in our DFT code, 2 runs (4 to 9 atoms): 9 to 26 s each on 16 vCPUs (AMD EPYC, Intel Xeon).", "r²SCAN+rVV10 relaxation of a slab in our DFT code, 3 runs (48 to 156 atoms): 66 to 470 s each on 16 vCPUs (AMD EPYC, Intel Xeon).", "r²SCAN+rVV10 single point of a slab in our DFT code, 3 runs (48 to 156 atoms): 64 to 638 s each on 16 vCPUs (AMD EPYC)."]}